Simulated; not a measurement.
{"series": "added HF, on GaN(0001), with three F for every four top Ga atoms", "what_changes": "the coverage", "about": "These values are gathered from the members' own records, and the series may have further members that aren't given here. A pair of members is compared in the methods that have both. The methods disagree on it if two put it in opposite orders, each by more than any stated margin, and it's otherwise too close to tell if one is within that margin. Signs are counted likewise. A percentage is null where the mean size is within the margin. Agreement between methods doesn't show that they're right.", "quantities": [{"quantity": "the mean energy of HF(g) → HF(surface, split or whole), in eV", "methods_and_checks": ["r²SCAN+rVV10, on the lowest structures that a search on learned potentials and DFT's relaxations found. A mean or a change counts from the starting surface. RPBE, rev-vdW-DF2 and HSE06 are single points on the r²SCAN+rVV10 structures and lattice, and of those only rev-vdW-DF2 has dispersion. The cell keeps the untreated lattice, so a modified layer can be strained. Energies have no zero-point, thermal or spin–orbit terms, and none is a barrier. These values haven't been checked against measurements."], "members": [{"member": "1.0 per nm², or 1/12 for each (1×1) cell of the unreconstructed face", "note": "The added atoms lie on the surface, and break none of its back bonds. Still whole: 1 of the 1 HF.", "r²SCAN+rVV10": -1.32, "RPBE": -0.45, "rev-vdW-DF2": -1.05, "HSE06": -0.88}, {"member": "1.9 per nm², or 1/6 for each (1×1) cell of the unreconstructed face", "note": "Back bonds broken in the cell: 5 (2 of them to the starting surface's bridging OH, NHₓ or F). Added atoms that lie beneath a neighbour, other than H on N, O or a halogen: 1. Still whole: 0 of the 2 HF. New bonds among the surface's own atoms: 1 Ga–N and 4 Ga–F.", "r²SCAN+rVV10": -1.73, "RPBE": -0.91, "rev-vdW-DF2": -1.41, "HSE06": -1.28}, {"member": "3.8 per nm², or 1/3 for each (1×1) cell of the unreconstructed face", "note": "Back bonds broken in the cell: 6 (2 of them to the starting surface's bridging OH, NHₓ or F). Added atoms that lie beneath a neighbour, other than H on N, O or a halogen: 1. Still whole: 1 of the 4 HF. New bonds among the surface's own atoms: 1 Ga–N and 4 Ga–F. Formed, and still on the surface: 1 NH₃ (1 bonded to an atom of the surface).", "r²SCAN+rVV10": -1.69, "RPBE": -0.91, "rev-vdW-DF2": -1.39, "HSE06": -1.32}, {"member": "5.7 per nm², or 1/2 for each (1×1) cell of the unreconstructed face", "note": "Back bonds broken in the cell: 12 (4 of them to the starting surface's bridging OH, NHₓ or F). Added atoms that lie beneath a neighbour, other than H on N, O or a halogen: 3. Atoms other than H, N, O, S and halogens that lie over 1.2 Å from the starting places that they best match: 2 Ga (up to 5.5 Å; 2 lifted by over 1.5 Å, and at most 3.0). Still whole: 0 of the 6 HF. New bonds among the surface's own atoms: 1 Ga–N and 2 Ga–F. Formed, and still on the surface: 1 NH₃ (1 bonded to an atom of the surface).", "r²SCAN+rVV10": -1.59, "RPBE": -1.09, "rev-vdW-DF2": -1.32, "HSE06": -1.39}, {"member": "7.6 per nm², or 2/3 for each (1×1) cell of the unreconstructed face", "note": "Back bonds broken in the cell: 11 (3 of them to the starting surface's bridging OH, NHₓ or F). Added atoms that lie beneath a neighbour, other than H on N, O or a halogen: 1. Atoms other than H, N, O, S and halogens that lie over 1.2 Å from the starting places that they best match: 2 Ga (up to 5.5 Å; 2 lifted by over 1.5 Å, and at most 3.1). Still whole: 0 of the 8 HF. New bonds among the surface's own atoms: 2 Ga–F. Formed, and still on the surface: 1 NH₄⁺.", "r²SCAN+rVV10": -1.55, "RPBE": -1.02, "rev-vdW-DF2": -1.3, "HSE06": -1.32}], "agreement": {"margin": 0.03, "all methods": {"on_each_member's_sign": {"agree": 5, "disagree": 0}, "on_each_pair's_order": {"agree": 4, "disagree": 5, "too_close_to_tell": 1}}, "RPBE against r²SCAN+rVV10": {"on_each_member's_sign": {"agree": 5, "disagree": 0}, "on_each_pair's_order": {"agree": 5, "disagree": 4, "too_close_to_tell": 1}, "mean_difference": 0.7, "mean_absolute_difference_as_percent_of_the_mean_size": 44.4, "mean_absolute_difference_in_changes_between_members_as_percent_of_their_mean_size": 107.3}, "rev-vdW-DF2 against r²SCAN+rVV10": {"on_each_member's_sign": {"agree": 5, "disagree": 0}, "on_each_pair's_order": {"agree": 8, "disagree": 0, "too_close_to_tell": 2}, "mean_difference": 0.282, "mean_absolute_difference_as_percent_of_the_mean_size": 17.9, "mean_absolute_difference_in_changes_between_members_as_percent_of_their_mean_size": 17.7}, "HSE06 against r²SCAN+rVV10": {"on_each_member's_sign": {"agree": 5, "disagree": 0}, "on_each_pair's_order": {"agree": 5, "disagree": 4, "too_close_to_tell": 1}, "mean_difference": 0.338, "mean_absolute_difference_as_percent_of_the_mean_size": 21.4, "mean_absolute_difference_in_changes_between_members_as_percent_of_their_mean_size": 74.0}}}, {"quantity": "the rise of the vacuum level over the slab's inside, in eV", "methods_and_checks": [{"for": ["1.0 per nm², or 1/12 for each (1×1) cell of the unreconstructed face"], "about": "r²SCAN+rVV10, on the lowest structures that a search on learned potentials and DFT's relaxations found. A mean or a change counts from the starting surface. RPBE, rev-vdW-DF2 and HSE06 are single points on the r²SCAN+rVV10 structures and lattice, and of those only rev-vdW-DF2 has dispersion. The cell keeps the untreated lattice, so a modified layer can be strained. Energies have no zero-point, thermal or spin–orbit terms, and none is a barrier. These values haven't been checked against measurements."}, {"for": ["1.9 per nm², or 1/6 for each (1×1) cell of the unreconstructed face", "3.8 per nm², or 1/3 for each (1×1) cell of the unreconstructed face", "5.7 per nm², or 1/2 for each (1×1) cell of the unreconstructed face", "7.6 per nm², or 2/3 for each (1×1) cell of the unreconstructed face"], "about": "r²SCAN+rVV10, on the lowest structures that a search on learned potentials and DFT's relaxations found. A mean or a change counts from the starting surface. RPBE, rev-vdW-DF2 and HSE06 are single points on the r²SCAN+rVV10 structures and lattice, and of those only rev-vdW-DF2 has dispersion. The cell keeps the untreated lattice, so a modified layer can be strained. Energies have no zero-point, thermal or spin–orbit terms, and none is a barrier. These values haven't been checked against measurements. A rebuilt layer's shift of levels depends on the structure that its search ended in, which all the methods share. In 76 such layers a second search moved it by a mean 22% (0.24 eV) in r²SCAN+rVV10, and by up to 2 eV, with a change of sign. It moved 78 plain overlayers' shifts by a mean 4%, and seven of those by 0.05 to 0.5 eV."}], "members": [{"member": "1.0 per nm², or 1/12 for each (1×1) cell of the unreconstructed face", "r²SCAN+rVV10": -0.64, "RPBE": -0.62, "rev-vdW-DF2": -0.62, "HSE06": -0.65}, {"member": "1.9 per nm², or 1/6 for each (1×1) cell of the unreconstructed face", "r²SCAN+rVV10": -0.75, "RPBE": -0.73, "rev-vdW-DF2": -0.74, "HSE06": -0.74}, {"member": "3.8 per nm², or 1/3 for each (1×1) cell of the unreconstructed face", "r²SCAN+rVV10": -0.76, "RPBE": -0.75, "rev-vdW-DF2": -0.77, "HSE06": -0.72}, {"member": "5.7 per nm², or 1/2 for each (1×1) cell of the unreconstructed face", "r²SCAN+rVV10": -0.28, "RPBE": -0.3, "rev-vdW-DF2": -0.36, "HSE06": -0.21}, {"member": "7.6 per nm², or 2/3 for each (1×1) cell of the unreconstructed face", "r²SCAN+rVV10": -0.68, "RPBE": -0.7, "rev-vdW-DF2": -0.73, "HSE06": -0.62}], "agreement": {"margin": 0.03, "all methods": {"on_each_member's_sign": {"agree": 5, "disagree": 0}, "on_each_pair's_order": {"agree": 7, "disagree": 0, "too_close_to_tell": 3}}, "RPBE against r²SCAN+rVV10": {"on_each_member's_sign": {"agree": 5, "disagree": 0}, "on_each_pair's_order": {"agree": 8, "disagree": 0, "too_close_to_tell": 2}, "mean_difference": 0.002, "mean_absolute_difference_as_percent_of_the_mean_size": 2.9, "mean_absolute_difference_in_changes_between_members_as_percent_of_their_mean_size": 11.2}, "rev-vdW-DF2 against r²SCAN+rVV10": {"on_each_member's_sign": {"agree": 5, "disagree": 0}, "on_each_pair's_order": {"agree": 8, "disagree": 0, "too_close_to_tell": 2}, "mean_difference": -0.022, "mean_absolute_difference_as_percent_of_the_mean_size": 5.5, "mean_absolute_difference_in_changes_between_members_as_percent_of_their_mean_size": 24.3}, "HSE06 against r²SCAN+rVV10": {"on_each_member's_sign": {"agree": 5, "disagree": 0}, "on_each_pair's_order": {"agree": 8, "disagree": 0, "too_close_to_tell": 2}, "mean_difference": 0.034, "mean_absolute_difference_as_percent_of_the_mean_size": 6.1, "mean_absolute_difference_in_changes_between_members_as_percent_of_their_mean_size": 19.6}}}, {"quantity": "the energy to take off GaF₃(g), in eV", "methods_and_checks": ["r²SCAN+rVV10. Each value is one local removal from the lowest structure that a search found, with ligands from within 5 Å. What stays behind was only relaxed, so a value is an upper bound, and can jump by several eV between members with the atom that was within reach and how well its hole heals. All the methods share those structures, so their agreement doesn't make such a jump a trend in etching. None has been checked against a measurement. RPBE, rev-vdW-DF2 and HSE06 are single points on the r²SCAN+rVV10 structures and lattice, and of those only rev-vdW-DF2 has dispersion. The cell keeps the untreated lattice, so a modified layer can be strained. Energies have no zero-point, thermal or spin–orbit terms, and none is a barrier."], "members": [{"member": "1.0 per nm², or 1/12 for each (1×1) cell of the unreconstructed face", "note": "Bonds cut: 3 Ga–N and 5 Ga–F. It had 1 of its 3 ligands, and took 2 from other atoms.", "r²SCAN+rVV10": 6.02, "RPBE": 4.03, "rev-vdW-DF2": 5.41, "HSE06": 4.91}, {"member": "1.9 per nm², or 1/6 for each (1×1) cell of the unreconstructed face", "note": "Bonds cut: 2 Ga–N and 4 Ga–F. It had 3 of its 3 ligands already.", "r²SCAN+rVV10": 5.15, "RPBE": 2.96, "rev-vdW-DF2": 4.43, "HSE06": 3.96}, {"member": "3.8 per nm², or 1/3 for each (1×1) cell of the unreconstructed face", "note": "Bonds cut: 2 Ga–N and 4 Ga–F. It had 3 of its 3 ligands already.", "r²SCAN+rVV10": 4.72, "RPBE": 2.07, "rev-vdW-DF2": 3.9, "HSE06": 3.33}, {"member": "5.7 per nm², or 1/2 for each (1×1) cell of the unreconstructed face", "note": "Bonds cut: 4 Ga–F. It had 3 of its 3 ligands already.", "r²SCAN+rVV10": 2.91, "RPBE": 1.07, "rev-vdW-DF2": 2.19, "HSE06": 2.04}, {"member": "7.6 per nm², or 2/3 for each (1×1) cell of the unreconstructed face", "note": "Bonds cut: 4 Ga–F. It had 3 of its 3 ligands already.", "r²SCAN+rVV10": 2.73, "RPBE": 1.06, "rev-vdW-DF2": 2.09, "HSE06": 1.92}], "agreement": {"margin": 0.03, "all methods": {"on_each_member's_sign": {"agree": 5, "disagree": 0}, "on_each_pair's_order": {"agree": 9, "disagree": 0, "too_close_to_tell": 1}}, "RPBE against r²SCAN+rVV10": {"on_each_member's_sign": {"agree": 5, "disagree": 0}, "on_each_pair's_order": {"agree": 9, "disagree": 0, "too_close_to_tell": 1}, "mean_difference": -2.07, "mean_absolute_difference_as_percent_of_the_mean_size": 48.0, "mean_absolute_difference_in_changes_between_members_as_percent_of_their_mean_size": 26.2}, "rev-vdW-DF2 against r²SCAN+rVV10": {"on_each_member's_sign": {"agree": 5, "disagree": 0}, "on_each_pair's_order": {"agree": 10, "disagree": 0}, "mean_difference": -0.702, "mean_absolute_difference_as_percent_of_the_mean_size": 16.3, "mean_absolute_difference_in_changes_between_members_as_percent_of_their_mean_size": 5.7}, "HSE06 against r²SCAN+rVV10": {"on_each_member's_sign": {"agree": 5, "disagree": 0}, "on_each_pair's_order": {"agree": 10, "disagree": 0}, "mean_difference": -1.07, "mean_absolute_difference_as_percent_of_the_mean_size": 24.9, "mean_absolute_difference_in_changes_between_members_as_percent_of_their_mean_size": 16.8}}}, {"quantity": "the energy to take off NH₃(g), in eV", "methods_and_checks": ["r²SCAN+rVV10. Each value is one local removal from the lowest structure that a search found, with ligands from within 5 Å. What stays behind was only relaxed, so a value is an upper bound, and can jump by several eV between members with the atom that was within reach and how well its hole heals. All the methods share those structures, so their agreement doesn't make such a jump a trend in etching. None has been checked against a measurement. RPBE, rev-vdW-DF2 and HSE06 are single points on the r²SCAN+rVV10 structures and lattice, and of those only rev-vdW-DF2 has dispersion. The cell keeps the untreated lattice, so a modified layer can be strained. Energies have no zero-point, thermal or spin–orbit terms, and none is a barrier."], "members": [{"member": "3.8 per nm², or 1/3 for each (1×1) cell of the unreconstructed face", "note": "Bonds cut: 1 Ga–N. It had 3 of its 3 ligands already.", "r²SCAN+rVV10": 2.17, "RPBE": 1.31, "rev-vdW-DF2": 1.9, "HSE06": 1.99}, {"member": "5.7 per nm², or 1/2 for each (1×1) cell of the unreconstructed face", "note": "Bonds cut: 1 Ga–N. It had 3 of its 3 ligands already. With the rest in its lowest known form it would be 1.49 eV in r²SCAN+rVV10.", "r²SCAN+rVV10": 1.87, "RPBE": 1.3, "rev-vdW-DF2": 1.73, "HSE06": 1.61}, {"member": "7.6 per nm², or 2/3 for each (1×1) cell of the unreconstructed face", "note": "Bonds cut: 1 N–H. It had 3 of its 3 ligands already.", "r²SCAN+rVV10": 1.95, "RPBE": 1.73, "rev-vdW-DF2": 1.95, "HSE06": 1.83}], "agreement": {"margin": 0.03, "all methods": {"on_each_member's_sign": {"agree": 3, "disagree": 0}, "on_each_pair's_order": {"agree": 1, "disagree": 1, "too_close_to_tell": 1}}, "RPBE against r²SCAN+rVV10": {"on_each_member's_sign": {"agree": 3, "disagree": 0}, "on_each_pair's_order": {"agree": 1, "disagree": 1, "too_close_to_tell": 1}, "mean_difference": -0.55, "mean_absolute_difference_as_percent_of_the_mean_size": 27.5, "mean_absolute_difference_in_changes_between_members_as_percent_of_their_mean_size": 213.3}, "rev-vdW-DF2 against r²SCAN+rVV10": {"on_each_member's_sign": {"agree": 3, "disagree": 0}, "on_each_pair's_order": {"agree": 2, "disagree": 1}, "mean_difference": -0.137, "mean_absolute_difference_as_percent_of_the_mean_size": 6.8, "mean_absolute_difference_in_changes_between_members_as_percent_of_their_mean_size": 90.0}, "HSE06 against r²SCAN+rVV10": {"on_each_member's_sign": {"agree": 3, "disagree": 0}, "on_each_pair's_order": {"agree": 3, "disagree": 0}, "mean_difference": -0.187, "mean_absolute_difference_as_percent_of_the_mean_size": 9.3, "mean_absolute_difference_in_changes_between_members_as_percent_of_their_mean_size": 46.7}}}]}